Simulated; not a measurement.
{"reaction": "InF3 + GeH4 → InHF2 + GeH3F", "what": "Exchange of ligands in the gas: F on In changes places with H on the Ge of GeH4.", "about": "One reaction of two uncharged molecules in the gas. The first is a precursor for atomic layer or chemical vapour deposition, a fragment of one or the product of its earlier exchanges, and the other a co-reactant, etchant, by-product or radical that it may meet. Such reactions run where doses overlap, and are only analogues of those on a surface. The reaction was listed by rule, so the same pair may react faster in another way, and its molecules may never have been made. Each is taken as a monomer, though some, such as BH3 and many of Al's, dimerise. Formulas show which atoms are joined, and no multiple bonds.", "method": {"program": "PySCF 2.15.1, in Gaussian basis sets with density fitting. Elements beyond Kr have scalar-relativistic core potentials, and lighter ones no relativity.", "search": "The learned potential OrbMol-v2 searched each molecule's shapes, conformers and spins. It sought the path from random guesses with the bonds half made, and by drawing the free molecules together, and followed each saddle down on both sides. Isomers of one complex are taken to interconvert freely.", "structures": "The lowest few forms of each molecule and the lowest path's saddles were relaxed in ωB97X-D3(BJ), in def2-TZVP with def2-SVP on C and H. So were that path's intermediates, and the reactants' complex and the deepest one where the potential binds them by over 34 kJ/mol, in one whole spin. That functional also gave the harmonic vibrations (by finite differences), the dipoles, the Mayer bond orders and the Hirshfeld charges, whose free atoms are spherical, spin-restricted Hartree–Fock ones.", "energies": "Single points on those structures in def2-TZVPD, with no counterpoise correction. ωB97M-V is the main method, and each molecule has the spin that is lowest in it. Open shells are unrestricted, and so is a singlet saddle, pair's complex or molecule with a partly filled d shell, where ωB97X-D3(BJ) finds that lower. Those states were tested for stability only in that functional, from which the others start. The d⁰ molecules of Cr, Ru and Os were tested too, unless a doubt says otherwise, but are taken as open shells only where all four functionals prefer that by 8 kJ/mol or more, since exact exchange favours it. Other singlet molecules are restricted and untested. r²SCAN has no exact exchange, and usually puts barriers too low. Spin–orbit coupling is left out, but for the levels of free O, OH and halogen atoms, which are from separate first-order PBE0 runs in our DFT code.", "CCSD(T)": "On restricted Hartree–Fock orbitals with a frozen core, in def2-TZVPP, plus MP2's change on going to def2-QZVPP. It isn't extrapolated to a complete basis. Transition metals' outer s and p shells, and the d shells of Ga to Br and In to I, are correlated in these valence bases with no counterpoise correction, which overbinds their saddles and complexes (by up to 26 kJ/mol, or 39%, in a few tests in MP2).", "thermal_terms": "Ideal gases at 1 bar, of rigid rotors with unscaled harmonic vibrations, each in one conformer. The entropy of modes under about 100 cm⁻¹ is damped by Grimme's formula. All the methods share these terms.", "rates": "Transition-state theory from the free reactants over each saddle, with Eckart's tunnelling. That is in series with their meeting, as hard spheres 5 Å across, and with the products' parting, by detailed balance with such a meeting (or for a single product, with its falling apart at kT/h). They're forward rates, in the limit of high pressure, with any complex in a steady state. An error of 10 kJ/mol changes one eightfold at 300 °C. The shared entropies' error can be tenfold too, and isn't in the spread."}, "known_errors": ["Against measurements on small molecules, ωB97M-V missed three of our five marks. Its reaction enthalpies are off by 7 kJ/mol on average (8%) in 27 cases with no transition metal, which passed, and by 20 (24%) in 14 with one, which missed. Its 16 rates of abstraction are off threefold on average, which passed. Its 12 other rates are off twentyfold, and their changes between like cases by 106%, which missed. The worst are its only two of transition metals: Ti(NMe2)4 with NH3 is ten million times too slow, for no known reason, and Fe(CO)4 with H2, which changes spin, 20,000 times too fast. Its 20 activation energies are off by 7 kJ/mol (42%), which missed. In that order CCSD(T), which lacks that Ti case, is off by 6%, 16%, elevenfold, eightfold and 21%. Four more cases have no calculated rate. Nearly all the rates are of silanes and germanes, and none is of Mo, W, Ru, Rh or Ir, nor of an exchange between centres, a silylation, an addition to an oxo or a transfer of O.", "In 47 random cases with a rate, most of them small, a separate search from other random starts gave one over ten times higher in 1 (2%), by 300,000 times, and over ten times lower in 2.", "DFT refines only the potential's lowest saddle for a stage, unless that fails. "], "molecules": {"InF3": {"spin": "singlet", "reacting_bonds": ["In–F 1.92 Å, order 0.91"], "charges_e": ["In +0.99"], "dipole_D": 0.01, "symmetry_number": 6}, "GeH4": {"spin": "singlet", "reacting_bonds": ["Ge–H 1.53 Å, order 0.96"], "charges_e": ["Ge +0.24"], "dipole_D": 0.0, "symmetry_number": 12}, "InHF2": {"spin": "singlet", "reacting_bonds": ["In–H 1.68 Å, order 0.96"], "charges_e": ["In +0.80"], "dipole_D": 3.53, "symmetry_number": 2}, "GeH3F": {"spin": "singlet", "reacting_bonds": ["Ge–F 1.75 Å, order 0.92"], "charges_e": ["Ge +0.41"], "dipole_D": 2.18, "symmetry_number": 3}}, "reaction_enthalpy_at_298_K_kJ_mol": {"ωB97M-V": -40.4, "PW6B95-D3(BJ)": -40.3, "PBE0-D3(BJ)": -38.2, "r²SCAN-D4": -36.5, "CCSD(T)": -32.2, "range": "8.2 kJ/mol, 22% of their mean size", "signs": "agree"}, "of_which_zero_point_kJ_mol": 0.0, "reaction_entropy_at_298_K_J_mol_K": 17.6, "ωB97M-V_reaction_free_energy_at_1_bar_kJ_mol": {"100 °C": -47.2, "200 °C": -49.3, "300 °C": -51.4, "400 °C": -53.7}, "paths": [{"whole_spin": "singlet", "tries": 240, "path": "The lowest found. A lower one may exist.", "stages": [{"saddle_between": "the reactants' complex and the products' complex, by descents in DFT", "imaginary_mode_cm-1": "291i", "enthalpy_over_the_free_reactants_at_298_K_kJ_mol": {"ωB97M-V": 9.4, "PW6B95-D3(BJ)": 7.0, "PBE0-D3(BJ)": 7.5, "r²SCAN-D4": 4.3, "CCSD(T)": 14.0, "range": "9.7 kJ/mol, 115% of their mean size", "signs": "agree"}, "of_which_zero_point_kJ_mol": 3.9, "entropy_at_298_K_J_mol_K": -130.5, "parting": ["In–F 2.09 Å, order 0.42", "Ge–H 1.87 Å, order 0.40"], "forming": ["In–H 1.81 Å, order 0.54", "Ge–F 2.04 Å, order 0.40"], "other_bonds_between_the_two": ["In–Ge 3.08 Å, order 0.18"], "charge_on_the_first_reactants_atoms_e": -0.17, "structure_Å": "In 0.00 0.00 0.00; F 0.43 0.85 -1.85; F -1.57 0.81 0.79; F 1.58 -0.19 1.09; Ge -0.21 -0.72 -2.99; H -1.57 -0.06 -3.21; H 0.96 -0.31 -3.87; H -0.30 -1.31 -1.22; H -0.35 -2.25 -3.13"}], "lowest_complexes_found": [{"what": "the products' complex", "enthalpy_over_the_free_reactants_at_298_K_kJ_mol": {"ωB97M-V": -116.9, "PW6B95-D3(BJ)": -111.7, "PBE0-D3(BJ)": -105.6, "r²SCAN-D4": -112.5, "range": "11.3 kJ/mol, 10% of their mean size", "signs": "agree"}, "entropy_at_298_K_J_mol_K": -122.8, "parting": ["In–F 2.24 Å, order 0.23", "Ge–H 4.77 Å, order 0.00"], "forming": ["In–H 1.68 Å, order 0.97", "Ge–F 1.82 Å, order 0.68"], "charge_on_the_first_reactants_atoms_e": -0.25}, {"what": "the reactants' complex", "enthalpy_over_the_free_reactants_at_298_K_kJ_mol": {"ωB97M-V": -32.2, "PW6B95-D3(BJ)": -31.8, "PBE0-D3(BJ)": -32.4, "r²SCAN-D4": -36.0, "range": "4.2 kJ/mol, 13% of their mean size", "signs": "agree"}, "entropy_at_298_K_J_mol_K": -105.9, "parting": ["In–F 1.94 Å, order 0.81", "Ge–H 1.59 Å, order 0.73"], "forming": ["In–H 2.07 Å, order 0.21", "Ge–F 3.16 Å, order 0.03"], "other_bonds_between_the_two": ["In–Ge 3.13 Å, order 0.18"], "charge_on_the_first_reactants_atoms_e": -0.22}]}], "rates": {"°C": [100, 200, 300, 400], "log10_rate_constant_cm3_per_molecule_and_s": {"ωB97M-V": [-14.6, -14.1, -13.8, -13.6], "PW6B95-D3(BJ)": [-14.2, -13.9, -13.6, -13.4], "PBE0-D3(BJ)": [-14.3, -13.9, -13.7, -13.4], "r²SCAN-D4": [-13.9, -13.6, -13.4, -13.2], "CCSD(T)": [-15.2, -14.7, -14.3, -14.0], "range": [1.3, 1.1, 0.9, 0.8]}, "ωB97M-V_log10_chance_per_collision": [-5.0, -4.7, -4.4, -4.2], "ωB97M-V_limited_at_300_°C_by": "a saddle", "ωB97M-V_tunnelling_factor_at_the_highest_saddle": [1.1, 1.0, 1.0, 1.0]}, "run_times": ["search over shapes, conformers and spins, with the learned potential OrbMol-v2, 4 runs (4 to 5 atoms): 10 to 21 s each on 4 vCPUs (AMD EPYC, Intel Xeon).", "ωB97X-D3(BJ) relaxations and vibrations, and single points in four functionals, in PySCF, 4 runs (4 to 5 atoms): 24 to 78 s each on 4 vCPUs (AMD EPYC, Intel Xeon).", "search for a reaction's path, with the learned potential OrbMol-v2, 2 runs (9 atoms): 156 to 225 s each on 16 vCPUs (Intel Xeon).", "ωB97X-D3(BJ) saddle search and vibrations, and single points in four functionals, in PySCF (9 atoms): 914 s on 8 vCPUs (AMD EPYC).", "ωB97X-D3(BJ) relaxation of a complex, its vibrations, and single points in four functionals, in PySCF, 2 runs (9 atoms): 353 to 364 s each on 8 vCPUs (AMD EPYC).", "CCSD(T) in a triple-zeta basis, and MP2 in that and a quadruple-zeta one, in PySCF (9 atoms): 432 s on 16 vCPUs (AMD EPYC).", "CCSD(T) in a triple-zeta basis, and MP2 in that and a quadruple-zeta one, in PySCF, 4 runs (4 to 5 atoms): 44 to 72 s each on 4 vCPUs (AMD EPYC, Intel Xeon)."]}